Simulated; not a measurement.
{"material": "R-3c Al₂O₃(01-12) on Fm-3m YN(100)", "family": "junctions of semiconductors and insulators", "design": {"substrate": "YN", "film": "Al2O3", "fit": 1}, "method": "One abrupt interface between two stoichiometric slabs in vacuum, at 0 K, with the film strained to the substrate. Indices are on the axes of each space group's standard setting. Each crystal was relaxed beforehand in r²SCAN+rVV10 in VASP. The learned potential PET-MAD ranked its faces and endings, and with D3 chose the arrangement, and but for magnetic metals and some other magnets set the film's thinning and inner displacements and each slab's far face, which DFT holds as they are. r²SCAN+rVV10 in our DFT code (PAW, 480 eV, dipole correction) relaxed up to 6 Å on each side of the interface, and the same atoms of each slab alone, for up to three pairs of endings. The values are those of the pair with the highest work of separation less the cost of its two cuts, which is the potential's less what the bare slabs gain in DFT. Band edges are those of the unstrained bulk crystals in HSE06, plus any spin–orbit shift from r²SCAN in VASP, lined up by the atoms' potentials in each slab's middle, and followed to the interface along any field there.", "check_against_measurements": {"summary": "The valence offsets were compared with published measurements on 103 pairs, whatever face was measured, and the conduction offsets on 40, many of them derived from measured gaps. They were 0.91 and 0.93 eV off (root mean square). Half of the valence offsets were within 0.38 eV, but 19 missed by over 1 eV, and the worst by 3.9 eV. Sorted afterwards, those with a face that is said to be made neutral by a partly filled plane, or with a warning of a field, did no better than predicting no change, and those with a gap of over 6 eV were about 1.2 eV off. The work and the dipole are unchecked. About a fifth of the library was added after this comparison: most of its magnets, ordered alloys and semimetals, every crystal of over 24 atoms, and those with Pr, Nd or a noble gas.", "properties": {"valence offset": {"bar": "missed, with a mean error in a change of 0.92 eV, against a bar of 0.35 and 1.76 for predicting no change", "least_change_taken_as_resolved": "0.95 eV"}, "conduction offset": {"bar": "missed, with a mean error in a change of 0.70 eV, against a bar of 0.35 and 1.42 for predicting no change", "least_change_taken_as_resolved": "0.95 eV"}}}, "known_limit": "Our DFT code often warns that a k-mesh, which is shifted off Γ, lacks the crystal's symmetry. For 107 bulk crystals with that warning, the HSE06 gaps were within 0.1 eV of VASP's. Its effect on the slabs is untested.", "warnings": ["Nothing tests how far the two crystals would react in time, or whether this interface could be grown. Other faces, endings or oxygen contents can give very different values."], "substrate": {"formula": "YN", "space_group": "Fm-3m", "lattice_lengths_A": [4.887, 4.887, 4.887], "face": "(100)", "cells_in_the_ending": 1, "outer_planes_before_relaxing": "YN, YN at 2.4 Å", "on_the_relaxed_bare_face": "each element's outermost atom lies at a depth of 0.0 Å for Y and 0.0 Å for N", "hse06_gap_eV": 1.06, "r2scan_rvv10_gap_without_spin_orbit_coupling_eV": 0.55, "spin_orbit_coupling_included": true, "bare_ionisation_energy_eV": 4.0, "bare_electron_affinity_eV": 2.94}, "film": {"formula": "Al2O3", "space_group": "R-3c", "lattice_lengths_A": [4.749, 4.749, 12.952], "face": "(01-12)", "cells_in_the_ending": 1, "outer_planes_before_relaxing": "O₂, Al₂ at 0.4 Å, O₂ at 1.1 Å, Al₂ at 1.8 Å", "on_the_relaxed_bare_face": "each element's outermost atom lies at a depth of 0.0 Å for O and 0.4 Å for Al", "note": "The lattice lengths are the unstrained crystal's, and the bare levels the strained film's.", "hse06_gap_eV": 8.2, "r2scan_rvv10_gap_without_spin_orbit_coupling_eV": 7.18, "spin_orbit_coupling_included": false, "bare_ionisation_energy_eV": 8.21, "bare_electron_affinity_eV": 0.02}, "fit": "1 cell of Al₂O₃(01-12) on 2 of YN(100), with [01-1-1] along [001], in 23.9 Å² and 90 atoms; the film is strained by +2.9% and −4.5% in the plane and +0.8% along its normal", "values": {"valence_offset_eV": -2.71, "conduction_offset_eV": 4.42, "work_of_separation_J_per_m2": 2.97, "shortest_distance_across_A": 2.06, "interface_dipole_eV": 1.49, "alignment": "straddling (type I), with the lower conduction edge in YN and the higher valence edge in YN"}, "standard_errors": {}, "definitions": {"valence_offset_eV": "The film's valence edge less the substrate's.", "conduction_offset_eV": "The film's conduction edge less the substrate's.", "work_of_separation_J_per_m2": "The energy to part the interface into two relaxed slabs, with the film still strained.", "shortest_distance_across_A": "The shortest distance between an atom of the substrate and one of the film.", "interface_dipole_eV": "How far joining raises the film's levels against the substrate's, from where a common vacuum level puts them."}, "search": ["the learned potential PET-MAD, with D3's dispersion, relaxed 32 placings, and has a work of separation of 3.11 J/m² for this one", "YN ends, before relaxing and in one cell of its face, in YN, YN at 2.4 Å", "Al₂O₃ ends, before relaxing and in one cell of its face, in O₂, Al₂ at 0.4 Å, O₂ at 1.1 Å, Al₂ at 1.8 Å"], "other_endings": [], "bonding": "shortest distance across 2.06 Å (Al–N, the film's atom first); contacts within 1.17 times their covalent radii and 0.7 Å of both atoms' shortest: Al–N 8.4 per nm² at 2.06 Å, O–Y 8.4 per nm² at 2.23 Å", "structure": {"cell_A": [[3.455, 3.455, 0.0], [-3.455, 3.455, 0.0], [0.0, 0.0, 53.76]], "symbols": "Y N Y N Y N Y N Y N Y N Y N Y N Y N Y N Y N Y N Y N Y N Y N Y N Y N Y N Y N Y N O O Al Al O O Al Al O O O O Al Al O O Al Al O O O O Al Al O O Al Al O O O O Al Al O O Al Al O O O O Al Al O O Al Al O O", "substrate_atoms": 40, "positions_from_the_learned_potential_A": [[-1.73, 5.18, 7.0], [3.45, 3.45, 7.03], [-3.45, 3.46, 9.38], [1.72, 1.73, 9.36], [1.73, 1.73, 11.83], [-0.0, 3.46, 11.83], [3.46, 3.46, 14.27], [-1.73, 5.18, 14.27], [1.73, 1.73, 16.72], [-0.0, 3.46, 16.72], [0.0, 0.0, 19.16], [1.73, 1.73, 19.16], [1.73, 1.73, 21.6], [-0.0, 3.46, 21.6], [0.0, 0.0, 24.05], [1.73, 1.73, 24.05], [-1.72, 5.18, 26.49], [0.01, 3.43, 26.5], [0.03, 0.03, 28.88], [-1.66, 5.05, 28.88], [1.73, 5.18, 7.0], [-0.0, 3.45, 7.03], [0.0, 3.46, 9.38], [1.72, 5.18, 9.36], [1.73, 5.18, 11.83], [3.46, 3.46, 11.83], [-0.0, 3.46, 14.27], [1.73, 5.18, 14.27], [1.73, 5.18, 16.72], [3.46, 3.46, 16.72], [0.0, 3.46, 19.16], [1.73, 5.18, 19.16], [1.73, 5.18, 21.6], [3.46, 3.46, 21.6], [0.0, 3.46, 24.05], [1.73, 5.18, 24.05], [-1.72, 1.74, 26.49], [3.43, 3.47, 26.5], [0.03, 3.48, 28.88], [1.59, 5.25, 28.88], [0.15, 2.52, 46.76], [2.52, 3.6, 46.76], [0.65, 0.86, 46.36], [0.86, 4.11, 46.36], [1.05, 5.86, 45.85], [-1.05, 4.5, 45.85], [-0.77, 2.7, 45.06], [-0.76, 6.14, 45.06], [-0.04, 1.0, 44.62], [1.0, 3.42, 44.62], [-0.19, 5.67, 43.33], [-1.24, 3.26, 43.33], [0.51, 3.97, 42.95], [-2.94, 3.97, 42.95], [0.8, 2.16, 42.23], [2.16, 4.26, 42.23], [-1.01, 5.9, 41.51], [-1.02, 2.45, 41.51], [-0.3, 4.19, 41.16], [-2.72, 3.15, 41.16], [-0.44, 1.98, 39.8], [1.98, 3.02, 39.81], [0.27, 0.28, 39.46], [0.28, 3.73, 39.46], [0.56, 5.37, 38.73], [-1.54, 4.02, 38.73], [-1.25, 2.2, 38.01], [2.2, 2.21, 38.01], [2.91, 3.96, 37.66], [0.5, 2.91, 37.66], [-0.67, 5.2, 36.3], [-1.71, 2.78, 36.31], [0.03, 3.5, 35.96], [-3.42, 3.49, 35.96], [0.32, 1.68, 35.25], [1.68, 3.78, 35.25], [-1.49, 5.41, 34.52], [-1.5, 1.97, 34.52], [-0.78, 3.72, 34.15], [0.26, 6.14, 34.15], [-0.97, 1.51, 32.86], [1.5, 2.49, 32.86], [3.2, 3.29, 32.46], [-0.17, 3.2, 32.46], [0.05, 4.82, 31.57], [-2.09, 3.51, 31.57], [-1.71, 1.73, 30.92], [1.72, 1.75, 30.92], [2.34, 3.47, 30.8], [0.01, 2.34, 30.8]], "relaxed_positions_A": [[-1.73, 5.18, 7.0], [3.45, 3.45, 7.03], [-3.45, 3.46, 9.38], [1.72, 1.73, 9.36], [1.73, 1.73, 11.83], [0.0, 3.46, 11.83], [3.46, 3.46, 14.27], [-1.73, 5.18, 14.27], [1.73, 1.73, 16.72], [0.0, 3.46, 16.72], [0.0, 0.0, 19.16], [1.73, 1.73, 19.16], [1.73, 1.73, 21.6], [0.0, 3.46, 21.6], [0.0, 0.0, 24.05], [1.73, 1.73, 24.05], [-1.72, 5.19, 26.49], [0.02, 3.43, 26.49], [0.03, 0.03, 28.89], [-1.66, 5.05, 28.87], [1.73, 5.18, 7.0], [-0.0, 3.45, 7.03], [0.0, 3.46, 9.38], [1.72, 5.18, 9.36], [1.73, 5.18, 11.83], [3.46, 3.46, 11.83], [0.0, 3.46, 14.27], [1.73, 5.18, 14.27], [1.73, 5.18, 16.72], [3.46, 3.46, 16.72], [0.0, 3.46, 19.16], [1.73, 5.18, 19.16], [1.73, 5.18, 21.6], [3.46, 3.46, 21.6], [0.0, 3.46, 24.05], [1.73, 5.18, 24.05], [-1.72, 1.74, 26.49], [3.43, 3.47, 26.49], [0.03, 3.49, 28.89], [1.6, 5.26, 28.87], [0.14, 2.51, 46.77], [2.51, 3.6, 46.77], [0.65, 0.86, 46.37], [0.86, 4.11, 46.37], [1.04, 5.86, 45.86], [-1.05, 4.5, 45.86], [-0.78, 2.69, 45.07], [-0.76, 6.13, 45.07], [-0.04, 1.0, 44.63], [1.0, 3.41, 44.63], [-0.2, 5.67, 43.34], [-1.25, 3.26, 43.34], [0.5, 3.97, 42.96], [-2.94, 3.96, 42.96], [0.79, 2.15, 42.24], [2.15, 4.25, 42.24], [-1.01, 5.89, 41.52], [-1.02, 2.44, 41.52], [-0.31, 4.19, 41.17], [-2.72, 3.15, 41.17], [-0.44, 1.98, 39.81], [1.97, 3.02, 39.82], [0.27, 0.27, 39.47], [0.27, 3.72, 39.47], [0.56, 5.37, 38.74], [-1.54, 4.01, 38.74], [-1.25, 2.2, 38.02], [2.2, 2.2, 38.02], [2.91, 3.95, 37.67], [0.49, 2.91, 37.67], [-0.68, 5.19, 36.31], [-1.72, 2.78, 36.32], [0.03, 3.49, 35.97], [-3.42, 3.49, 35.97], [0.32, 1.68, 35.26], [1.67, 3.77, 35.26], [-1.49, 5.4, 34.53], [-1.51, 1.96, 34.53], [-0.79, 3.71, 34.15], [0.26, 6.13, 34.15], [-0.98, 1.5, 32.86], [1.5, 2.48, 32.86], [3.19, 3.28, 32.47], [-0.18, 3.19, 32.47], [0.04, 4.81, 31.57], [-2.1, 3.5, 31.57], [-1.71, 1.72, 30.93], [1.72, 1.74, 30.93], [2.33, 3.46, 30.8], [0.0, 2.33, 30.8]], "largest_force_eV_per_A": 0.019}, "run_times": ["structure search with the learned potential PET-MAD and D3 (90 atoms): 216 s on 16 vCPUs (AMD EPYC).", "r²SCAN+rVV10 potentials and edges of a bulk crystal in our DFT code, 2 runs (2 to 10 atoms): 4 to 8 s each on 16 vCPUs (AMD EPYC).", "HSE06 band edges of a bulk crystal in our DFT code, 2 runs (2 to 10 atoms): 5 to 20 s each on 16 vCPUs (AMD EPYC, Intel Xeon).", "r²SCAN+rVV10 relaxation of a slab in our DFT code, 3 runs (40 to 90 atoms): 49 to 227 s each on 16 vCPUs (Intel Xeon).", "r²SCAN+rVV10 single point of a slab in our DFT code, 3 runs (40 to 90 atoms): 19 to 49 s each on 16 vCPUs (Intel Xeon)."]}